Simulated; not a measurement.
{"material": "Pna2₁ BeSiN₂(010) on P4₂/nmc HfO₂(100)", "family": "junctions of semiconductors and insulators", "design": {"substrate": "HfO2 P4_2/nmc", "film": "BeSiN2", "fit": 1}, "method": "One abrupt interface between two stoichiometric slabs in vacuum, at 0 K, with the film strained to the substrate. Indices are on the axes of each space group's standard setting. Each crystal was relaxed beforehand in r²SCAN+rVV10 in VASP. The learned potential PET-MAD ranked its faces and endings, and with D3 chose the arrangement, and but for magnetic metals and some other magnets set the film's thinning and inner displacements and each slab's far face, which DFT holds as they are. r²SCAN+rVV10 in our DFT code (PAW, 480 eV, dipole correction) relaxed up to 6 Å on each side of the interface, and the same atoms of each slab alone, for up to three pairs of endings. The values are those of the pair with the highest work of separation less the cost of its two cuts, which is the potential's less what the bare slabs gain in DFT. Band edges are those of the unstrained bulk crystals in HSE06, plus any spin–orbit shift from r²SCAN in VASP, lined up by the atoms' potentials in each slab's middle, and followed to the interface along any field there.", "check_against_measurements": {"summary": "The valence offsets were compared with published measurements on 103 pairs, whatever face was measured, and the conduction offsets on 40, many of them derived from measured gaps. They were 0.91 and 0.93 eV off (root mean square). Half of the valence offsets were within 0.38 eV, but 19 missed by over 1 eV, and the worst by 3.9 eV. Sorted afterwards, those with a face that is said to be made neutral by a partly filled plane, or with a warning of a field, did no better than predicting no change, and those with a gap of over 6 eV were about 1.2 eV off. The work and the dipole are unchecked. About a fifth of the library was added after this comparison: most of its magnets, ordered alloys and semimetals, every crystal of over 24 atoms, and those with Pr, Nd or a noble gas.", "properties": {"valence offset": {"bar": "missed, with a mean error in a change of 0.92 eV, against a bar of 0.35 and 1.76 for predicting no change", "least_change_taken_as_resolved": "0.95 eV"}, "conduction offset": {"bar": "missed, with a mean error in a change of 0.70 eV, against a bar of 0.35 and 1.42 for predicting no change", "least_change_taken_as_resolved": "0.95 eV"}}}, "warnings": ["Nothing tests how far the two crystals would react in time, or whether this interface could be grown. Other faces, endings or oxygen contents can give very different values."], "caution": "Some of these results are doubtful; see the notes after them.", "substrate": {"formula": "HfO2", "space_group": "P4_2/nmc", "lattice_lengths_A": [3.564, 3.564, 5.152], "face": "(100)", "cells_in_the_ending": 1, "outer_planes_before_relaxing": "HfO₂, HfO₂ at 1.8 Å", "on_the_relaxed_bare_face": "each element's outermost atom lies at a depth of 0.0 Å for O and 0.3 Å for Hf", "hse06_gap_eV": 6.3, "r2scan_rvv10_gap_without_spin_orbit_coupling_eV": 5.16, "spin_orbit_coupling_included": true, "bare_ionisation_energy_eV": 7.19, "bare_electron_affinity_eV": 0.88}, "film": {"formula": "BeSiN2", "space_group": "Pna2_1", "lattice_lengths_A": [4.969, 5.739, 4.672], "face": "(010)", "cells_in_the_ending": 1, "outer_planes_before_relaxing": "BeSiN₂, BeSiN₂ at 1.5 Å, BeSiN₂ at 2.9 Å", "on_the_relaxed_bare_face": "each element's outermost atom lies at a depth of 0.0 Å for N, 0.2 Å for Be and 0.2 Å for Si", "note": "The lattice lengths are the unstrained crystal's, and the bare levels the strained film's.", "hse06_gap_eV": 6.5, "r2scan_rvv10_gap_without_spin_orbit_coupling_eV": 5.76, "spin_orbit_coupling_included": false, "bare_ionisation_energy_eV": 7.79, "bare_electron_affinity_eV": 1.29}, "fit": "3 cells of BeSiN₂(010) on 4 of HfO₂(100), with [100] along [001], in 73.5 Å² and 276 atoms; the film is strained by +3.7% and +1.7% in the plane and −0.9% along its normal", "values": {"valence_offset_eV": 1.26, "conduction_offset_eV": 1.46, "work_of_separation_J_per_m2": 2.03, "shortest_distance_across_A": 1.65, "interface_dipole_eV": 1.87, "alignment": "staggered (type II), with the lower conduction edge in HfO₂ and the higher valence edge in BeSiN₂"}, "standard_errors": {}, "definitions": {"valence_offset_eV": "The film's valence edge less the substrate's.", "conduction_offset_eV": "The film's conduction edge less the substrate's.", "work_of_separation_J_per_m2": "The energy to part the interface into two relaxed slabs, with the film still strained.", "shortest_distance_across_A": "The shortest distance between an atom of the substrate and one of the film.", "interface_dipole_eV": "How far joining raises the film's levels against the substrate's, from where a common vacuum level puts them."}, "search": ["the learned potential PET-MAD, with D3's dispersion, relaxed 32 placings of 2 pairs of endings, and has a work of separation of 2.02 J/m² for this one", "HfO₂ ends, before relaxing and in one cell of its face, in HfO₂, HfO₂ at 1.8 Å", "BeSiN₂ ends, before relaxing and in one cell of its face, in BeSiN₂, BeSiN₂ at 1.5 Å, BeSiN₂ at 2.9 Å"], "other_endings": ["in the same DFT with BeSiN₂ ending in another arrangement of the same planes, which ranks 0.14 J/m² behind: valence offset +0.84 eV, conduction offset +1.03 eV, dipole +1.50 eV and work of separation 1.87 J/m², with a bare ionisation energy of 7.85 eV for BeSiN₂ and Si–O nearest across (its joined cell's furthest atom, of O, moved 1.75 Å; less sure, for a rearranged joined cell and the start of a reaction or of mixing)"], "bonding": "shortest distance across 1.65 Å (Si–O, the film's atom first); contacts within 1.17 times their covalent radii and 0.7 Å of both atoms' shortest: Si–O 4.1 per nm² at 1.65–1.69 Å, Be–O 1.4 per nm² at 1.65 Å, N–Hf 5.4 per nm² at 2.22–2.66 Å, Be–Hf 1.4 per nm² at 2.87 Å", "structure": {"cell_A": [[0.0, 5.152, 0.0], [-14.257, 0.0, 0.0], [0.0, 0.0, 50.4]], "symbols": "Hf O O Hf O O Hf O O Hf O O Hf O O Hf O O Hf O O Hf O O Hf O O Hf O O Hf O O Hf O O Hf O O Hf O O Hf O O Hf O O Hf O O Hf O O Hf O O Hf O O Hf O O Hf O O Hf O O Hf O O Hf O O Hf O O Hf O O Hf O O Hf O O Hf O O Hf O O Hf O O Hf O O Hf O O Hf O O Hf O O Hf O O Hf O O Hf O O Hf O O Hf O O Hf O O Hf O O Hf O O N Si Be N N Be Si N N Si Be N N Be Si N N Si Be N N Be Si N N Si Be N N Be Si N N Si Be N N Be Si N N Si Be N N Be Si N N Si Be N N Be Si N N Si Be N N Be Si N N Si Be N N Be Si N N Si Be N N Be Si N N Si Be N N Be Si N N Si Be N N Be Si N N Si Be N N Be Si N N Si Be N N Be Si N N Si Be N N Be Si N N Si Be N N Be Si N N Si Be N N Be Si N N Si Be N N Be Si N", "substrate_atoms": 132, "positions_from_the_learned_potential_A": [[-10.69, 2.05, 7.77], [-8.91, 0.91, 7.43], [-8.91, 3.34, 7.5], [-8.91, 4.68, 9.04], [-10.69, 0.69, 9.28], [-10.69, 3.31, 9.33], [-10.69, 2.52, 11.26], [-8.91, 1.57, 11.25], [-8.91, 4.14, 11.1], [-8.91, 0.0, 12.94], [-10.69, 1.04, 12.94], [-10.69, 3.61, 12.94], [-10.69, 2.58, 14.72], [-8.91, 1.54, 14.72], [-8.91, 4.11, 14.72], [-8.91, 0.0, 16.5], [-10.69, 1.04, 16.5], [-10.69, 3.61, 16.5], [-10.69, 2.58, 18.28], [-8.91, 1.54, 18.28], [-8.91, 4.11, 18.28], [-8.91, 0.0, 20.07], [-10.69, 1.04, 20.07], [-10.69, 3.61, 20.07], [-10.8, 2.57, 21.81], [-9.06, 1.47, 21.92], [-8.86, 4.0, 21.89], [-8.76, 5.15, 23.58], [-10.66, 0.56, 23.9], [-10.91, 3.18, 23.85], [-10.47, 1.96, 25.42], [-8.47, 1.38, 25.14], [-9.26, 3.67, 25.88], [-7.13, 2.05, 7.77], [-5.35, 0.91, 7.43], [-5.35, 3.34, 7.5], [-5.35, 4.68, 9.04], [-7.13, 0.69, 9.28], [-7.13, 3.31, 9.33], [-7.13, 2.52, 11.26], [-5.35, 1.57, 11.25], [-5.35, 4.14, 11.1], [-5.35, 0.0, 12.94], [-7.13, 1.04, 12.94], [-7.13, 3.61, 12.94], [-7.13, 2.58, 14.72], [-5.35, 1.54, 14.72], [-5.35, 4.11, 14.72], [-5.35, 0.0, 16.5], [-7.13, 1.04, 16.5], [-7.13, 3.61, 16.5], [-7.13, 2.58, 18.28], [-5.35, 1.54, 18.28], [-5.35, 4.11, 18.28], [-5.35, 0.0, 20.07], [-7.13, 1.04, 20.07], [-7.13, 3.61, 20.07], [-7.15, 2.57, 21.82], [-5.23, 1.53, 21.82], [-5.5, 4.08, 21.81], [-5.33, 0.12, 23.49], [-7.11, 0.92, 23.05], [-7.08, 3.74, 23.94], [-7.02, 2.81, 25.68], [-5.56, 1.48, 25.03], [-5.02, 3.66, 26.09], [-3.56, 2.05, 7.77], [-1.78, 0.91, 7.43], [-1.78, 3.34, 7.5], [-1.78, 4.68, 9.04], [-3.56, 0.69, 9.28], [-3.57, 3.31, 9.33], [-3.56, 2.52, 11.26], [-1.78, 1.57, 11.25], [-1.78, 4.14, 11.1], [-1.78, 0.0, 12.94], [-3.56, 1.04, 12.94], [-3.56, 3.61, 12.94], [-3.56, 2.58, 14.72], [-1.78, 1.54, 14.72], [-1.78, 4.11, 14.72], [-1.78, 0.0, 16.5], [-3.56, 1.04, 16.5], [-3.56, 3.61, 16.5], [-3.56, 2.58, 18.28], [-1.78, 1.54, 18.28], [-1.78, 4.11, 18.28], [-1.78, 0.0, 20.07], [-3.56, 1.04, 20.07], [-3.56, 3.61, 20.07], [-3.47, 2.55, 21.83], [-1.74, 1.48, 21.82], [-1.78, 4.04, 21.93], [-1.94, 4.88, 23.78], [-3.48, 1.09, 23.61], [-3.88, 3.66, 23.67], [-3.56, 2.37, 25.35], [-2.06, 0.92, 25.73], [-1.76, 3.16, 24.76], [-0.0, 2.05, 7.77], [-12.48, 0.91, 7.43], [-12.48, 3.34, 7.5], [-12.47, 4.68, 9.04], [-14.26, 0.69, 9.28], [-0.0, 3.31, 9.33], [-14.25, 2.52, 11.26], [-12.47, 1.57, 11.25], [-12.48, 4.14, 11.1], [-12.47, 0.0, 12.94], [0.0, 1.04, 12.94], [0.0, 3.61, 12.94], [0.0, 2.58, 14.72], [-12.47, 1.54, 14.72], [-12.47, 4.11, 14.72], [-12.47, 0.0, 16.5], [0.0, 1.04, 16.5], [0.0, 3.61, 16.5], [0.0, 2.58, 18.28], [-12.47, 1.54, 18.28], [-12.47, 4.11, 18.28], [-12.47, 0.0, 20.07], [0.0, 1.04, 20.07], [0.0, 3.61, 20.07], [-14.21, 2.5, 21.77], [-12.47, 1.52, 21.73], [-12.39, 4.17, 21.93], [-12.52, 4.6, 24.05], [-0.08, 0.5, 23.85], [-13.75, 2.97, 23.64], [-0.12, 1.91, 25.4], [-12.38, 1.2, 25.53], [-13.71, 3.78, 25.86], [-9.67, 3.33, 42.97], [-11.28, 3.19, 42.74], [-8.96, 1.89, 42.77], [-12.09, 1.73, 42.91], [-12.02, 4.29, 41.65], [-9.05, 4.25, 41.7], [-11.43, 0.78, 41.62], [-9.67, 0.81, 41.59], [-12.03, 1.6, 40.17], [-9.05, 1.64, 40.15], [-11.42, 3.34, 40.1], [-9.63, 3.31, 40.13], [-9.61, 0.73, 38.76], [-11.43, 0.78, 38.75], [-9.05, 4.21, 38.75], [-12.04, 4.18, 38.72], [-9.66, 3.37, 37.34], [-11.42, 3.34, 37.32], [-9.05, 1.62, 37.32], [-11.99, 1.67, 37.3], [-11.99, 4.24, 35.92], [-9.05, 4.19, 35.9], [-11.42, 0.76, 35.9], [-9.66, 0.79, 35.88], [-12.04, 1.61, 34.5], [-9.05, 1.63, 34.48], [-11.43, 3.36, 34.48], [-9.61, 3.31, 34.46], [-9.61, 0.73, 33.08], [-11.43, 0.78, 33.06], [-9.05, 4.21, 33.06], [-12.04, 4.18, 33.04], [-9.66, 3.37, 31.65], [-11.43, 3.33, 31.65], [-9.06, 1.62, 31.64], [-11.99, 1.67, 31.65], [-11.99, 4.24, 30.28], [-9.05, 4.21, 30.22], [-11.44, 0.75, 30.27], [-9.66, 0.81, 30.21], [-12.04, 1.6, 28.86], [-9.07, 1.67, 28.8], [-11.39, 3.34, 28.81], [-9.58, 3.33, 28.75], [-9.74, 0.79, 27.44], [-11.36, 0.51, 27.75], [-9.03, 4.32, 27.39], [-11.87, 4.2, 27.53], [-0.16, 3.33, 42.97], [-1.77, 3.19, 42.74], [-13.71, 1.89, 42.77], [-2.58, 1.73, 42.91], [-2.52, 4.29, 41.65], [-13.8, 4.25, 41.7], [-1.93, 0.78, 41.62], [-0.16, 0.81, 41.59], [-2.53, 1.6, 40.17], [-13.81, 1.64, 40.15], [-1.91, 3.34, 40.1], [-0.12, 3.31, 40.13], [-0.11, 0.73, 38.76], [-1.93, 0.78, 38.75], [-13.8, 4.21, 38.75], [-2.53, 4.18, 38.72], [-0.15, 3.37, 37.34], [-1.92, 3.34, 37.32], [-13.8, 1.62, 37.32], [-2.48, 1.67, 37.3], [-2.48, 4.24, 35.92], [-13.8, 4.19, 35.9], [-1.92, 0.76, 35.9], [-0.16, 0.79, 35.88], [-2.53, 1.61, 34.5], [-13.8, 1.63, 34.48], [-1.92, 3.36, 34.48], [-0.11, 3.31, 34.46], [-0.11, 0.73, 33.08], [-1.93, 0.78, 33.06], [-13.8, 4.21, 33.06], [-2.53, 4.18, 33.04], [-0.16, 3.37, 31.65], [-1.93, 3.33, 31.62], [-13.82, 1.62, 31.63], [-2.48, 1.65, 31.61], [-2.49, 4.22, 30.23], [-13.81, 4.19, 30.2], [-1.93, 0.74, 30.2], [-0.16, 0.79, 30.2], [-2.54, 1.55, 28.79], [-13.81, 1.64, 28.78], [-1.94, 3.26, 28.65], [-0.09, 3.3, 28.66], [-0.11, 0.7, 27.41], [-1.86, 0.35, 27.26], [-13.54, 4.29, 27.42], [-2.65, 4.0, 27.34], [-4.92, 3.33, 42.97], [-6.52, 3.19, 42.74], [-4.2, 1.89, 42.77], [-7.33, 1.73, 42.91], [-7.27, 4.29, 41.65], [-4.3, 4.25, 41.7], [-6.68, 0.78, 41.62], [-4.91, 0.81, 41.59], [-7.28, 1.6, 40.17], [-4.3, 1.64, 40.15], [-6.66, 3.34, 40.1], [-4.87, 3.31, 40.13], [-4.86, 0.73, 38.76], [-6.68, 0.78, 38.75], [-4.3, 4.21, 38.75], [-7.28, 4.18, 38.72], [-4.91, 3.37, 37.34], [-6.67, 3.34, 37.32], [-4.3, 1.62, 37.32], [-7.23, 1.67, 37.3], [-7.23, 4.24, 35.92], [-4.3, 4.19, 35.9], [-6.67, 0.76, 35.9], [-4.91, 0.79, 35.88], [-7.28, 1.61, 34.5], [-4.3, 1.63, 34.48], [-6.68, 3.36, 34.48], [-4.86, 3.31, 34.46], [-4.86, 0.73, 33.08], [-6.68, 0.78, 33.06], [-4.3, 4.21, 33.06], [-7.28, 4.18, 33.04], [-4.91, 3.36, 31.67], [-6.67, 3.34, 31.64], [-4.29, 1.61, 31.66], [-7.25, 1.68, 31.62], [-7.24, 4.25, 30.25], [-4.29, 4.18, 30.24], [-6.67, 0.76, 30.26], [-4.92, 0.8, 30.26], [-7.3, 1.57, 28.78], [-4.29, 1.64, 28.85], [-6.67, 3.34, 28.81], [-4.91, 3.29, 28.83], [-4.92, 0.72, 27.54], [-6.53, 0.46, 27.71], [-4.31, 4.27, 27.49], [-7.29, 4.19, 27.39]], "relaxed_positions_A": [[-10.69, 2.05, 7.77], [-8.91, 0.91, 7.43], [-8.91, 3.34, 7.5], [-8.91, 4.68, 9.04], [-10.69, 0.69, 9.28], [-10.69, 3.31, 9.33], [-10.69, 2.52, 11.26], [-8.91, 1.57, 11.25], [-8.91, 4.14, 11.1], [-8.91, 0.0, 12.94], [-10.69, 1.04, 12.94], [-10.69, 3.61, 12.94], [-10.69, 2.58, 14.72], [-8.91, 1.54, 14.72], [-8.91, 4.11, 14.72], [-8.91, 0.0, 16.5], [-10.69, 1.04, 16.5], [-10.69, 3.61, 16.5], [-10.69, 2.58, 18.28], [-8.91, 1.54, 18.28], [-8.91, 4.11, 18.28], [-8.91, 0.0, 20.07], [-10.69, 1.04, 20.07], [-10.69, 3.61, 20.07], [-10.8, 2.58, 21.83], [-9.05, 1.49, 21.9], [-8.88, 4.01, 21.88], [-8.77, 5.14, 23.58], [-10.67, 0.61, 23.85], [-10.89, 3.22, 23.85], [-10.46, 1.96, 25.4], [-8.47, 1.38, 25.11], [-9.24, 3.68, 25.84], [-7.13, 2.05, 7.77], [-5.35, 0.91, 7.43], [-5.35, 3.34, 7.5], [-5.35, 4.68, 9.04], [-7.13, 0.69, 9.28], [-7.13, 3.31, 9.33], [-7.13, 2.52, 11.26], [-5.35, 1.57, 11.25], [-5.35, 4.14, 11.1], [-5.35, 0.0, 12.94], [-7.13, 1.04, 12.94], [-7.13, 3.61, 12.94], [-7.13, 2.58, 14.72], [-5.35, 1.54, 14.72], [-5.35, 4.11, 14.72], [-5.35, 0.0, 16.5], [-7.13, 1.04, 16.5], [-7.13, 3.61, 16.5], [-7.13, 2.58, 18.28], [-5.35, 1.54, 18.28], [-5.35, 4.11, 18.28], [-5.35, 0.0, 20.07], [-7.13, 1.04, 20.07], [-7.13, 3.61, 20.07], [-7.14, 2.57, 21.84], [-5.24, 1.55, 21.81], [-5.47, 4.08, 21.8], [-5.33, 0.14, 23.49], [-7.12, 0.9, 23.02], [-7.09, 3.72, 23.91], [-7.02, 2.82, 25.66], [-5.57, 1.49, 25.01], [-5.04, 3.65, 26.08], [-3.56, 2.05, 7.77], [-1.78, 0.91, 7.43], [-1.78, 3.34, 7.5], [-1.78, 4.68, 9.04], [-3.56, 0.69, 9.28], [-3.57, 3.31, 9.33], [-3.56, 2.52, 11.26], [-1.78, 1.57, 11.25], [-1.78, 4.14, 11.1], [-1.78, 0.0, 12.94], [-3.56, 1.04, 12.94], [-3.56, 3.61, 12.94], [-3.56, 2.58, 14.72], [-1.78, 1.54, 14.72], [-1.78, 4.11, 14.72], [-1.78, 0.0, 16.5], [-3.56, 1.04, 16.5], [-3.56, 3.61, 16.5], [-3.56, 2.58, 18.28], [-1.78, 1.54, 18.28], [-1.78, 4.11, 18.28], [-1.78, 0.0, 20.07], [-3.56, 1.04, 20.07], [-3.56, 3.61, 20.07], [-3.48, 2.57, 21.85], [-1.74, 1.5, 21.79], [-1.78, 4.06, 21.93], [-1.94, 4.88, 23.8], [-3.48, 1.09, 23.58], [-3.89, 3.68, 23.68], [-3.56, 2.38, 25.35], [-2.07, 0.91, 25.72], [-1.76, 3.12, 24.69], [-0.0, 2.05, 7.77], [-12.48, 0.91, 7.43], [-12.48, 3.34, 7.5], [-12.47, 4.68, 9.04], [-14.26, 0.69, 9.28], [-0.0, 3.31, 9.33], [-14.25, 2.52, 11.26], [-12.47, 1.57, 11.25], [-12.48, 4.14, 11.1], [-12.47, 0.0, 12.94], [0.0, 1.04, 12.94], [0.0, 3.61, 12.94], [0.0, 2.58, 14.72], [-12.47, 1.54, 14.72], [-12.47, 4.11, 14.72], [-12.47, 0.0, 16.5], [0.0, 1.04, 16.5], [0.0, 3.61, 16.5], [0.0, 2.58, 18.28], [-12.47, 1.54, 18.28], [-12.47, 4.11, 18.28], [-12.47, 0.0, 20.07], [0.0, 1.04, 20.07], [0.0, 3.61, 20.07], [-14.22, 2.51, 21.78], [-12.47, 1.53, 21.7], [-12.4, 4.19, 21.93], [-12.52, 4.63, 24.04], [-0.08, 0.51, 23.83], [-13.71, 2.97, 23.64], [-0.12, 1.91, 25.4], [-12.37, 1.21, 25.52], [-13.75, 3.79, 25.85], [-9.68, 3.32, 42.97], [-11.28, 3.19, 42.74], [-8.96, 1.88, 42.77], [-12.09, 1.73, 42.91], [-12.03, 4.28, 41.65], [-9.06, 4.24, 41.7], [-11.44, 0.77, 41.62], [-9.67, 0.81, 41.59], [-12.04, 1.59, 40.17], [-9.06, 1.63, 40.14], [-11.42, 3.34, 40.1], [-9.63, 3.3, 40.13], [-9.62, 0.72, 38.76], [-11.44, 0.78, 38.74], [-9.06, 4.2, 38.75], [-12.05, 4.18, 38.72], [-9.67, 3.36, 37.34], [-11.43, 3.34, 37.32], [-9.06, 1.61, 37.32], [-11.99, 1.66, 37.3], [-11.99, 4.24, 35.92], [-9.06, 4.19, 35.9], [-11.43, 0.76, 35.9], [-9.67, 0.78, 35.88], [-12.04, 1.6, 34.49], [-9.06, 1.63, 34.47], [-11.44, 3.35, 34.47], [-9.62, 3.3, 34.46], [-9.62, 0.73, 33.08], [-11.44, 0.78, 33.06], [-9.06, 4.2, 33.06], [-12.05, 4.18, 33.03], [-9.67, 3.37, 31.64], [-11.44, 3.33, 31.64], [-9.07, 1.63, 31.64], [-12.0, 1.66, 31.64], [-12.0, 4.24, 30.26], [-9.05, 4.21, 30.21], [-11.45, 0.76, 30.26], [-9.67, 0.81, 30.2], [-12.05, 1.6, 28.84], [-9.08, 1.67, 28.78], [-11.39, 3.34, 28.79], [-9.59, 3.34, 28.73], [-9.75, 0.79, 27.42], [-11.38, 0.52, 27.71], [-9.03, 4.33, 27.37], [-11.88, 4.19, 27.49], [-0.17, 3.32, 42.97], [-1.78, 3.19, 42.74], [-13.72, 1.88, 42.77], [-2.59, 1.73, 42.91], [-2.52, 4.28, 41.65], [-13.81, 4.24, 41.7], [-1.93, 0.77, 41.62], [-0.17, 0.81, 41.59], [-2.54, 1.59, 40.17], [-13.81, 1.63, 40.14], [-1.92, 3.34, 40.1], [-0.13, 3.3, 40.13], [-0.12, 0.72, 38.76], [-1.93, 0.78, 38.74], [-13.81, 4.2, 38.75], [-2.54, 4.18, 38.72], [-0.16, 3.36, 37.34], [-1.93, 3.34, 37.32], [-13.81, 1.61, 37.32], [-2.49, 1.66, 37.3], [-2.49, 4.24, 35.92], [-13.81, 4.19, 35.9], [-1.93, 0.76, 35.9], [-0.16, 0.78, 35.88], [-2.54, 1.6, 34.49], [-13.81, 1.63, 34.47], [-1.93, 3.35, 34.47], [-0.12, 3.3, 34.46], [-0.11, 0.73, 33.08], [-1.93, 0.78, 33.06], [-13.81, 4.2, 33.06], [-2.54, 4.18, 33.03], [-0.16, 3.36, 31.64], [-1.93, 3.33, 31.61], [-13.82, 1.62, 31.63], [-2.49, 1.65, 31.6], [-2.5, 4.21, 30.21], [-13.81, 4.2, 30.19], [-1.93, 0.73, 30.19], [-0.16, 0.79, 30.19], [-2.54, 1.53, 28.76], [-13.82, 1.64, 28.77], [-1.95, 3.25, 28.64], [-0.1, 3.3, 28.65], [-0.12, 0.7, 27.4], [-1.88, 0.35, 27.26], [-13.56, 4.29, 27.4], [-2.66, 3.97, 27.28], [-4.92, 3.32, 42.97], [-6.53, 3.19, 42.74], [-4.21, 1.88, 42.77], [-7.34, 1.73, 42.91], [-7.28, 4.28, 41.65], [-4.31, 4.24, 41.7], [-6.69, 0.77, 41.62], [-4.92, 0.81, 41.59], [-7.29, 1.59, 40.17], [-4.31, 1.63, 40.14], [-6.67, 3.34, 40.1], [-4.88, 3.3, 40.13], [-4.87, 0.72, 38.76], [-6.69, 0.78, 38.74], [-4.3, 4.2, 38.75], [-7.29, 4.18, 38.72], [-4.91, 3.36, 37.34], [-6.68, 3.34, 37.32], [-4.31, 1.61, 37.32], [-7.24, 1.66, 37.3], [-7.24, 4.24, 35.92], [-4.31, 4.19, 35.9], [-6.68, 0.76, 35.9], [-4.92, 0.78, 35.88], [-7.29, 1.6, 34.49], [-4.3, 1.63, 34.47], [-6.69, 3.35, 34.47], [-4.87, 3.3, 34.46], [-4.87, 0.73, 33.08], [-6.69, 0.78, 33.06], [-4.3, 4.2, 33.06], [-7.29, 4.18, 33.03], [-4.92, 3.36, 31.66], [-6.68, 3.34, 31.64], [-4.3, 1.61, 31.65], [-7.26, 1.67, 31.61], [-7.25, 4.24, 30.24], [-4.3, 4.18, 30.23], [-6.68, 0.76, 30.25], [-4.92, 0.79, 30.24], [-7.3, 1.57, 28.76], [-4.29, 1.64, 28.83], [-6.68, 3.33, 28.8], [-4.92, 3.29, 28.81], [-4.91, 0.72, 27.52], [-6.53, 0.46, 27.69], [-4.31, 4.26, 27.47], [-7.3, 4.2, 27.38]], "largest_force_eV_per_A": 0.03}, "notes_on_the_results": {"warnings": ["The joined cell has rearranged, moving an atom of O in HfO₂ by 1.4 Å, and another search could end elsewhere."]}, "run_times": ["structure search with the learned potential PET-MAD and D3 (276 atoms): 1,446 s on 16 vCPUs (AMD EPYC).", "r²SCAN+rVV10 potentials and edges of a bulk crystal in our DFT code, 2 runs (6 to 16 atoms): 4 to 6 s each on 16 vCPUs (AMD EPYC).", "HSE06 band edges of a bulk crystal in our DFT code, 2 runs (6 to 16 atoms): 7 s each on 16 vCPUs (AMD EPYC).", "r²SCAN+rVV10 relaxation of a slab in our DFT code, 5 runs (132 to 276 atoms): 85 to 2,302 s each on 16 vCPUs (AMD EPYC, Intel Xeon).", "r²SCAN+rVV10 single point of a slab in our DFT code, 5 runs (132 to 276 atoms): 43 to 518 s each on 16 vCPUs (AMD EPYC)."]}